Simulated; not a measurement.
{"series": "Whole layers on Mo(100)", "what_changes": "the metal", "about": "These values are gathered from the members' own records, and the series may have further members that aren't given here. A pair of members is compared in the methods that have both. The methods disagree on it if two put it in opposite orders, each by more than any stated margin, and it's otherwise too close to tell if one is within that margin. Signs are counted likewise. A percentage is null where the mean size is within the margin. Agreement between methods doesn't show that they're right.", "quantities": [{"quantity": "layer 1's energy per atom over the bulk metal, in eV", "methods_and_checks": ["Slab DFT in our DFT code, on pseudomorphic layers in the face's smallest cell, whose stacking r²SCAN+rVV10 chose and each method relaxed (VASP's values are single points). A negative first layer wets. This method missed our own mark against measurements. In r²SCAN+rVV10 the first layer's sign gave the observed growth in 29 of 35 pairs, and wrongly said 'wets' in 1 and 'does not wet' in 5, while guessing that metals alone are wetted gets 29. Most of the latter misses are cobalt's. Real growth needn't be in equilibrium, and no nitride or carbide was among those pairs. On twelve of their own faces, metals' layers, which should be zero, were within 0.04 eV of it (about 1% of their cohesive energies). The smallest cell can hold a layer that isn't stable. "], "members": [{"member": "Al", "note": "Its own record lists doubts.", "r²SCAN+rVV10": -1.8, "PBEsol": -1.7, "rev-vdW-DF2": -1.67, "RPBE": -1.54}, {"member": "Au", "note": "Its own record lists doubts.", "r²SCAN+rVV10": -0.77, "PBEsol": -0.78, "rev-vdW-DF2": -0.82, "RPBE": -0.85}, {"member": "Co", "note": "Its own record lists doubts.", "r²SCAN+rVV10": -0.31, "PBEsol": -0.3, "rev-vdW-DF2": -0.3, "RPBE": -0.25}, {"member": "Cu", "note": "Its own record lists doubts.", "r²SCAN+rVV10": -0.26, "PBEsol": -0.29, "rev-vdW-DF2": -0.34, "RPBE": -0.34}, {"member": "Fe", "note": "Its own record lists doubts.", "r²SCAN+rVV10": -0.23, "PBEsol": -0.17, "rev-vdW-DF2": -0.17, "RPBE": -0.16}, {"member": "Hf", "note": "Its own record lists doubts.", "r²SCAN+rVV10": -1.25, "PBEsol": -1.21, "rev-vdW-DF2": -1.18, "RPBE": -1.06}, {"member": "Ir", "note": "Its own record lists doubts.", "r²SCAN+rVV10": -0.53, "PBEsol": -0.47, "rev-vdW-DF2": -0.52, "RPBE": -0.57}, {"member": "Mg", "note": "Its own record lists doubts.", "r²SCAN+rVV10": -1.24, "PBEsol": -1.2, "rev-vdW-DF2": -1.19, "RPBE": -1.03}, {"member": "Nb", "note": "Its own record lists doubts.", "r²SCAN+rVV10": -0.54, "PBEsol": -0.48, "rev-vdW-DF2": -0.46, "RPBE": -0.43}, {"member": "Ni", "note": "Its own record lists doubts.", "r²SCAN+rVV10": -0.32, "PBEsol": -0.41, "rev-vdW-DF2": -0.44, "RPBE": -0.44}, {"member": "Os", "note": "Its own record lists doubts.", "r²SCAN+rVV10": 0.04, "PBEsol": 0.09, "rev-vdW-DF2": 0.03, "RPBE": 0.0}, {"member": "Pb", "note": "Its own record lists doubts.", "r²SCAN+rVV10": -1.26, "PBEsol": -1.17, "rev-vdW-DF2": -1.09, "RPBE": -0.98}, {"member": "Pd", "note": "Its own record lists doubts.", "r²SCAN+rVV10": -0.79, "PBEsol": -0.81, "rev-vdW-DF2": -0.83, "RPBE": -0.88}, {"member": "Re", "note": "Its own record lists doubts.", "r²SCAN+rVV10": 0.1, "PBEsol": 0.13, "rev-vdW-DF2": 0.09, "RPBE": 0.1}, {"member": "Rh", "note": "Its own record lists doubts.", "r²SCAN+rVV10": -0.78, "PBEsol": -0.73, "rev-vdW-DF2": -0.74, "RPBE": -0.8}, {"member": "Ru", "note": "Its own record lists doubts.", "r²SCAN+rVV10": -0.47, "PBEsol": -0.39, "rev-vdW-DF2": -0.41, "RPBE": -0.47}, {"member": "Ta", "note": "Its own record lists doubts.", "r²SCAN+rVV10": -0.33, "PBEsol": -0.33, "rev-vdW-DF2": -0.32, "RPBE": -0.27}, {"member": "Ti", "note": "Its own record lists doubts.", "r²SCAN+rVV10": -1.32, "PBEsol": -1.26, "rev-vdW-DF2": -1.21, "RPBE": -1.13}, {"member": "V", "note": "Its own record lists doubts.", "r²SCAN+rVV10": -0.74, "PBEsol": -0.44, "rev-vdW-DF2": -0.43, "RPBE": -0.48}, {"member": "W", "note": "Its own record lists doubts.", "r²SCAN+rVV10": 0.5, "PBEsol": 0.4, "rev-vdW-DF2": 0.38, "RPBE": 0.43}, {"member": "Zn", "note": "Its own record lists doubts.", "r²SCAN+rVV10": -1.23, "PBEsol": -1.19, "rev-vdW-DF2": -1.2, "RPBE": -1.14}, {"member": "Zr", "note": "Its own record lists doubts.", "r²SCAN+rVV10": -1.32, "PBEsol": -1.27, "rev-vdW-DF2": -1.22, "RPBE": -1.12}], "agreement": {"margin": 0.04, "PBEsol against r²SCAN+rVV10": {"on_each_member's_sign": {"agree": 21, "disagree": 0, "too_close_to_tell": 1}, "on_each_pair's_order": {"agree": 207, "disagree": 0, "too_close_to_tell": 24}, "mean_difference": 0.0395, "mean_absolute_difference_as_percent_of_the_mean_size": 8.5, "mean_absolute_difference_in_changes_between_members_as_percent_of_their_mean_size": 11.8}, "rev-vdW-DF2 against r²SCAN+rVV10": {"on_each_member's_sign": {"agree": 21, "disagree": 0, "too_close_to_tell": 1}, "on_each_pair's_order": {"agree": 200, "disagree": 1, "too_close_to_tell": 30}, "mean_difference": 0.0368, "mean_absolute_difference_as_percent_of_the_mean_size": 10.4, "mean_absolute_difference_in_changes_between_members_as_percent_of_their_mean_size": 16.4}, "RPBE against r²SCAN+rVV10": {"on_each_member's_sign": {"agree": 21, "disagree": 0, "too_close_to_tell": 1}, "on_each_pair's_order": {"agree": 204, "disagree": 3, "too_close_to_tell": 24}, "mean_difference": 0.0655, "mean_absolute_difference_as_percent_of_the_mean_size": 15.6, "mean_absolute_difference_in_changes_between_members_as_percent_of_their_mean_size": 23.1}}}, {"quantity": "layer 2's energy per atom over the bulk metal, in eV", "methods_and_checks": ["Slab DFT in our DFT code, on pseudomorphic layers in the face's smallest cell, whose stacking r²SCAN+rVV10 chose and each method relaxed (VASP's values are single points). A negative first layer wets. This method missed our own mark against measurements. In r²SCAN+rVV10 the first layer's sign gave the observed growth in 29 of 35 pairs, and wrongly said 'wets' in 1 and 'does not wet' in 5, while guessing that metals alone are wetted gets 29. Most of the latter misses are cobalt's. Real growth needn't be in equilibrium, and no nitride or carbide was among those pairs. On twelve of their own faces, metals' layers, which should be zero, were within 0.04 eV of it (about 1% of their cohesive energies). The smallest cell can hold a layer that isn't stable. "], "members": [{"member": "Al", "note": "Its own record lists doubts.", "r²SCAN+rVV10": 0.15, "PBEsol": 0.13, "rev-vdW-DF2": 0.1, "RPBE": 0.13}, {"member": "Au", "note": "Its own record lists doubts.", "r²SCAN+rVV10": -0.03, "PBEsol": -0.02, "rev-vdW-DF2": -0.01, "RPBE": -0.02}, {"member": "Co", "note": "Its own record lists doubts.", "r²SCAN+rVV10": 0.05, "PBEsol": 0.34, "rev-vdW-DF2": 0.28, "RPBE": 0.13}, {"member": "Cu", "note": "Its own record lists doubts.", "r²SCAN+rVV10": -0.16, "PBEsol": -0.14, "rev-vdW-DF2": -0.15, "RPBE": -0.15}, {"member": "Fe", "note": "Its own record lists doubts.", "r²SCAN+rVV10": 0.0, "PBEsol": 0.16, "rev-vdW-DF2": 0.08, "RPBE": -0.03}, {"member": "Hf", "note": "Its own record lists doubts.", "r²SCAN+rVV10": 0.08, "PBEsol": 0.08, "rev-vdW-DF2": 0.07, "RPBE": 0.1}, {"member": "Ir", "note": "Its own record lists doubts.", "r²SCAN+rVV10": 0.85, "PBEsol": 0.83, "rev-vdW-DF2": 0.79, "RPBE": 0.75}, {"member": "Mg", "note": "Its own record lists doubts.", "r²SCAN+rVV10": 0.01, "PBEsol": 0.04, "rev-vdW-DF2": 0.02, "RPBE": 0.04}, {"member": "Nb", "note": "Its own record lists doubts.", "r²SCAN+rVV10": -0.01, "PBEsol": 0.01, "rev-vdW-DF2": 0.0, "RPBE": -0.01}, {"member": "Ni", "note": "Its own record lists doubts.", "r²SCAN+rVV10": 0.05, "PBEsol": -0.04, "rev-vdW-DF2": -0.08, "RPBE": -0.09}, {"member": "Os", "note": "Its own record lists doubts.", "r²SCAN+rVV10": 1.19, "PBEsol": 1.16, "rev-vdW-DF2": 1.13, "RPBE": 1.08}, {"member": "Pb", "note": "Its own record lists doubts.", "r²SCAN+rVV10": -0.07, "PBEsol": 0.04, "rev-vdW-DF2": 0.07, "RPBE": 0.12}, {"member": "Pd", "note": "Its own record lists doubts.", "r²SCAN+rVV10": -0.16, "PBEsol": -0.14, "rev-vdW-DF2": -0.13, "RPBE": -0.13}, {"member": "Re", "note": "Its own record lists doubts.", "r²SCAN+rVV10": 0.2, "PBEsol": 0.26, "rev-vdW-DF2": 0.25, "RPBE": 0.22}, {"member": "Rh", "note": "Its own record lists doubts.", "r²SCAN+rVV10": 0.4, "PBEsol": 0.42, "rev-vdW-DF2": 0.39, "RPBE": 0.35}, {"member": "Ru", "note": "Its own record lists doubts.", "r²SCAN+rVV10": 0.92, "PBEsol": 0.94, "rev-vdW-DF2": 0.91, "RPBE": 0.88}, {"member": "Ta", "note": "Its own record lists doubts.", "r²SCAN+rVV10": -0.15, "PBEsol": -0.12, "rev-vdW-DF2": -0.13, "RPBE": -0.13}, {"member": "Ti", "note": "Its own record lists doubts.", "r²SCAN+rVV10": -0.01, "PBEsol": -0.02, "rev-vdW-DF2": -0.03, "RPBE": 0.0}, {"member": "V", "note": "Its own record lists doubts.", "r²SCAN+rVV10": 0.03, "PBEsol": 0.0, "rev-vdW-DF2": -0.01, "RPBE": 0.0}, {"member": "W", "note": "Its own record lists doubts.", "r²SCAN+rVV10": 0.07, "PBEsol": 0.06, "rev-vdW-DF2": 0.06, "RPBE": 0.06}, {"member": "Zn", "note": "Its own record lists doubts.", "r²SCAN+rVV10": 0.08, "PBEsol": 0.08, "rev-vdW-DF2": 0.06, "RPBE": 0.09}, {"member": "Zr", "note": "Its own record lists doubts.", "r²SCAN+rVV10": 0.1, "PBEsol": 0.11, "rev-vdW-DF2": 0.09, "RPBE": 0.12}], "agreement": {"margin": 0.04, "PBEsol against r²SCAN+rVV10": {"on_each_member's_sign": {"agree": 14, "disagree": 0, "too_close_to_tell": 8}, "on_each_pair's_order": {"agree": 170, "disagree": 11, "too_close_to_tell": 50}, "mean_difference": 0.0268, "mean_absolute_difference_as_percent_of_the_mean_size": 21.2, "mean_absolute_difference_in_changes_between_members_as_percent_of_their_mean_size": 21.1}, "rev-vdW-DF2 against r²SCAN+rVV10": {"on_each_member's_sign": {"agree": 14, "disagree": 2, "too_close_to_tell": 6}, "on_each_pair's_order": {"agree": 165, "disagree": 11, "too_close_to_tell": 55}, "mean_difference": 0.00773, "mean_absolute_difference_as_percent_of_the_mean_size": 21.6, "mean_absolute_difference_in_changes_between_members_as_percent_of_their_mean_size": 21.6}, "RPBE against r²SCAN+rVV10": {"on_each_member's_sign": {"agree": 14, "disagree": 2, "too_close_to_tell": 6}, "on_each_pair's_order": {"agree": 170, "disagree": 11, "too_close_to_tell": 50}, "mean_difference": -0.00364, "mean_absolute_difference_as_percent_of_the_mean_size": 20.5, "mean_absolute_difference_in_changes_between_members_as_percent_of_their_mean_size": 20.3}}}, {"quantity": "the first layer buried under the substrate's top one, over lying on it, in eV per atom", "methods_and_checks": ["Slab DFT in our DFT code, on pseudomorphic layers in the face's smallest cell, whose stacking r²SCAN+rVV10 chose and each method relaxed (VASP's values are single points). A negative first layer wets. This method missed our own mark against measurements. In r²SCAN+rVV10 the first layer's sign gave the observed growth in 29 of 35 pairs, and wrongly said 'wets' in 1 and 'does not wet' in 5, while guessing that metals alone are wetted gets 29. Most of the latter misses are cobalt's. Real growth needn't be in equilibrium, and no nitride or carbide was among those pairs. On twelve of their own faces, metals' layers, which should be zero, were within 0.04 eV of it (about 1% of their cohesive energies). The smallest cell can hold a layer that isn't stable. "], "members": [{"member": "Al", "note": "Its own record lists doubts.", "r²SCAN+rVV10": 1.88, "PBEsol": 1.97, "rev-vdW-DF2": 1.92, "RPBE": 1.76}, {"member": "Au", "note": "Its own record lists doubts.", "r²SCAN+rVV10": 2.3, "PBEsol": 2.2, "rev-vdW-DF2": 2.23, "RPBE": 2.33}, {"member": "Co", "note": "Its own record lists doubts.", "r²SCAN+rVV10": 0.76, "PBEsol": 0.59, "rev-vdW-DF2": 0.59, "RPBE": 0.6}, {"member": "Cu", "note": "Its own record lists doubts.", "r²SCAN+rVV10": 1.21, "PBEsol": 1.24, "rev-vdW-DF2": 1.28, "RPBE": 1.33}, {"member": "Fe", "note": "Its own record lists doubts.", "r²SCAN+rVV10": 0.68, "PBEsol": 0.5, "rev-vdW-DF2": 0.49, "RPBE": 0.5}, {"member": "Hf", "note": "Its own record lists doubts.", "r²SCAN+rVV10": 1.23, "PBEsol": 1.37, "rev-vdW-DF2": 1.29, "RPBE": 1.21}, {"member": "Ir", "note": "Its own record lists doubts.", "r²SCAN+rVV10": 0.84, "PBEsol": 0.77, "rev-vdW-DF2": 0.79, "RPBE": 0.81}, {"member": "Mg", "note": "Its own record lists doubts.", "r²SCAN+rVV10": 2.97, "PBEsol": 3.04, "rev-vdW-DF2": 2.91, "RPBE": 2.75}, {"member": "Nb", "note": "Its own record lists doubts.", "r²SCAN+rVV10": 0.39, "PBEsol": 0.43, "rev-vdW-DF2": 0.4, "RPBE": 0.37}, {"member": "Ni", "note": "Its own record lists doubts.", "r²SCAN+rVV10": 0.69, "PBEsol": 0.73, "rev-vdW-DF2": 0.74, "RPBE": 0.77}, {"member": "Os", "note": "Its own record lists doubts.", "r²SCAN+rVV10": 0.4, "PBEsol": 0.36, "rev-vdW-DF2": 0.39, "RPBE": 0.39}, {"member": "Pb", "note": "Its own record lists doubts.", "r²SCAN+rVV10": 3.37, "PBEsol": 3.52, "rev-vdW-DF2": 3.49, "RPBE": 3.41}, {"member": "Pd", "note": "Its own record lists doubts.", "r²SCAN+rVV10": 1.97, "PBEsol": 1.82, "rev-vdW-DF2": 1.83, "RPBE": 1.95}, {"member": "Re", "note": "Its own record lists doubts.", "r²SCAN+rVV10": -0.14, "PBEsol": -0.12, "rev-vdW-DF2": -0.09, "RPBE": -0.11}, {"member": "Rh", "note": "Its own record lists doubts.", "r²SCAN+rVV10": 1.27, "PBEsol": 1.17, "rev-vdW-DF2": 1.16, "RPBE": 1.22}, {"member": "Ru", "note": "Its own record lists doubts.", "r²SCAN+rVV10": 0.89, "PBEsol": 0.81, "rev-vdW-DF2": 0.81, "RPBE": 0.84}, {"member": "Ta", "note": "Its own record lists doubts.", "r²SCAN+rVV10": 0.01, "PBEsol": 0.13, "rev-vdW-DF2": 0.12, "RPBE": 0.06}, {"member": "Ti", "note": "Its own record lists doubts.", "r²SCAN+rVV10": 0.97, "PBEsol": 1.04, "rev-vdW-DF2": 0.97, "RPBE": 0.95}, {"member": "V", "note": "Its own record lists doubts.", "r²SCAN+rVV10": 0.43, "PBEsol": 0.23, "rev-vdW-DF2": 0.21, "RPBE": 0.28}, {"member": "W", "note": "Its own record lists doubts.", "r²SCAN+rVV10": -0.51, "PBEsol": -0.44, "rev-vdW-DF2": -0.42, "RPBE": -0.46}, {"member": "Zn", "note": "Its own record lists doubts.", "r²SCAN+rVV10": 2.03, "PBEsol": 2.03, "rev-vdW-DF2": 2.05, "RPBE": 2.06}, {"member": "Zr", "note": "Its own record lists doubts.", "r²SCAN+rVV10": 1.56, "PBEsol": 1.66, "rev-vdW-DF2": 1.56, "RPBE": 1.47}], "agreement": {"margin": 0.04, "PBEsol against r²SCAN+rVV10": {"on_each_member's_sign": {"agree": 21, "disagree": 0, "too_close_to_tell": 1}, "on_each_pair's_order": {"agree": 220, "disagree": 3, "too_close_to_tell": 8}, "mean_difference": -0.00682, "mean_absolute_difference_as_percent_of_the_mean_size": 7.7, "mean_absolute_difference_in_changes_between_members_as_percent_of_their_mean_size": 11.5}, "rev-vdW-DF2 against r²SCAN+rVV10": {"on_each_member's_sign": {"agree": 21, "disagree": 0, "too_close_to_tell": 1}, "on_each_pair's_order": {"agree": 221, "disagree": 3, "too_close_to_tell": 7}, "mean_difference": -0.0218, "mean_absolute_difference_as_percent_of_the_mean_size": 6.5, "mean_absolute_difference_in_changes_between_members_as_percent_of_their_mean_size": 10.3}, "RPBE against r²SCAN+rVV10": {"on_each_member's_sign": {"agree": 21, "disagree": 0, "too_close_to_tell": 1}, "on_each_pair's_order": {"agree": 221, "disagree": 2, "too_close_to_tell": 8}, "mean_difference": -0.0323, "mean_absolute_difference_as_percent_of_the_mean_size": 5.9, "mean_absolute_difference_in_changes_between_members_as_percent_of_their_mean_size": 9.2}}}]}